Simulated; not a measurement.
{"material": "Pnma Ru₄Si₃(010) on P6₃22 BaAl₂O₄(10-10)", "family": "metals on semiconductors and insulators", "design": {"substrate": "BaAl2O4", "film": "Ru4Si3", "fit": 1}, "method": "One abrupt interface between two stoichiometric slabs in vacuum, at 0 K, with the film strained to the substrate. Indices are on the axes of each space group's standard setting. Each crystal was relaxed beforehand in r²SCAN+rVV10 in VASP. The learned potential PET-MAD ranked its faces and endings, and with D3 chose the arrangement, and but for magnetic metals and some other magnets set the film's thinning and inner displacements and each slab's far face, which DFT holds as they are. r²SCAN+rVV10 in our DFT code (PAW, 480 eV, dipole correction) relaxed up to 6 Å on each side of the interface, and the same atoms of each slab alone, for up to three pairs of endings. The values are those of the pair with the highest work of separation less the cost of its two cuts, which is the potential's less what the bare slabs gain in DFT. Band edges are those of the unstrained bulk crystals in HSE06, plus any spin–orbit shift from r²SCAN in VASP, lined up by the atoms' potentials in each slab's middle, and followed to the interface along any field there.", "check_against_measurements": {"summary": "The barriers were compared with published measurements on 249 pairs, whatever face was measured and with a pair's two barriers related by its measured gap, and were 0.45 eV off for electrons and 0.53 for holes (root mean square), with the largest misses on wide gaps. Their differences between two substrates under one metal beat predicting none, though for electrons only narrowly without the gaps of over 5 eV, but those between two metals on one substrate didn't: they were 0.44 eV off against 0.38, though 70% of those measured at 0.2 eV or more had the right sign. The works were compared with those of 62 pairs, mostly from liquid drops on ceramics or glass and then raised by 28% (the median by which the solid metals' calculated surface energies exceed their liquids' measured surface tensions), and were 0.76 J/m² too high on average, most of all on nitrides, SiC and diamond, and their differences were worse than predicting none (1.04 against 0.54 J/m²). The dipole is unchecked. Where two metals' barriers were calculated to differ by 0.65 eV or more, the measured difference was typically a third of that, so a ranking of metals is the calculation's, and may not hold in real contacts. The 25 electron barriers that were calculated at 0.6 eV or less, with 1.5 eV or more for holes, were 0.5 eV too low on average. About a fifth of the library was added after this comparison: most of its magnets, ordered alloys and semimetals, every crystal of over 24 atoms, and those with Pr, Nd or a noble gas. Eleven electron barriers with those metals, seven of them Cr's, were then 0.77 eV off, or 0.43 without Cr on BN, which was 2.2 eV too low. Three more were stopped unfinished.", "properties": {"electron barrier": {"bar": "missed, with an error in a change of substrate of 0.63 eV, against a bar of 0.40 and 1.31 for predicting no change", "least_change_taken_as_resolved": "0.65 eV"}, "hole barrier": {"bar": "missed, with an error in a change of substrate of 0.80 eV, against a bar of 0.40 and 1.71 for predicting no change", "least_change_taken_as_resolved": "0.8 eV"}}, "failed": {"a barrier's change between two metals on one substrate": "an error of 0.44 eV, against a bar of 0.40 and 0.38 for predicting no change", "work of separation": "an error in a change of 1.04 J/m², against a bar of 0.45 and 0.54 for predicting no change"}}, "known_limit": "Against measurements of liquid metals on crystals with a gap, this method's works of separation did worse than predicting no change. They are those of ideal, clean faces, and can be many times the measured ones, above all on diamond, SiC and nitrides.", "warnings": ["Only those faces of Ru₄Si₃ that have small cells were tried, so it may have one of lower energy.", "Nothing tests how far the two crystals would react in time, or whether this interface could be grown. Other faces, endings or oxygen contents can give very different values."], "substrate": {"formula": "BaAl2O4", "space_group": "P6_322", "lattice_lengths_A": [5.183, 5.183, 8.867], "face": "(10-10)", "cells_in_the_ending": 1, "outer_planes_before_relaxing": "Al₂O₃, Al₂O₃ at 1.5 Å, Ba₂O₂ at 3.0 Å", "on_the_relaxed_bare_face": "each element's outermost atom lies at a depth of 0.0 Å for O, 0.6 Å for Al and 3.4 Å for Ba", "hse06_gap_eV": 5.63, "r2scan_rvv10_gap_without_spin_orbit_coupling_eV": 4.43, "spin_orbit_coupling_included": true, "bare_ionisation_energy_eV": 7.86, "bare_electron_affinity_eV": 2.23}, "film": {"formula": "Ru4Si3", "space_group": "Pnma", "lattice_lengths_A": [5.172, 4.007, 17.111], "face": "(010)", "cells_in_the_ending": 1, "outer_planes_before_relaxing": "Ru₈Si₆, Ru₈Si₆ at 2.0 Å", "on_the_relaxed_bare_face": "each element's outermost atom lies at a depth of 0.0 Å for Si and 0.1 Å for Ru", "note": "The lattice lengths are the unstrained crystal's, and the bare levels the strained film's.", "bare_work_function_eV": 4.86}, "fit": "1 cell of Ru₄Si₃(010) on 2 of BaAl₂O₄(10-10), with [100] along [1-210], in 91.9 Å² and 224 atoms; the film is strained by +3.6% and +0.2% in the plane and −1.3% along its normal", "values": {"electron_barrier_eV": 2.61, "hole_barrier_eV": 3.02, "work_of_separation_J_per_m2": 1.47, "shortest_distance_across_A": 1.75, "interface_dipole_eV": 0.02}, "standard_errors": {}, "definitions": {"electron_barrier_eV": "The substrate's conduction edge less the Fermi level.", "hole_barrier_eV": "The Fermi level less the substrate's valence edge.", "work_of_separation_J_per_m2": "The energy to part the interface into two relaxed slabs, with the film still strained.", "shortest_distance_across_A": "The shortest distance between an atom of the substrate and one of the film.", "interface_dipole_eV": "How far joining raises the film's levels against the substrate's, from where a common vacuum level puts them."}, "search": ["the learned potential PET-MAD, with D3's dispersion, relaxed 32 placings of 2 pairs of endings, and has a work of separation of 1.67 J/m² for this one", "BaAl₂O₄ ends, before relaxing and in one cell of its face, in Al₂O₃, Al₂O₃ at 1.5 Å, Ba₂O₂ at 3.0 Å", "Ru₄Si₃ ends, before relaxing and in one cell of its face, in Ru₈Si₆, Ru₈Si₆ at 2.0 Å"], "other_endings": ["in the same DFT with BaAl₂O₄ ending in Ba₂O₂, Al₂O₃ at 1.5 Å, Al₂O₃ at 3.0 Å, which ranks 0.37 J/m² behind: electron barrier 1.47 eV, hole barrier 4.17 eV, dipole +3.14 eV and work of separation 1.10 J/m², with a bare ionisation energy of 5.89 eV for BaAl₂O₄ and Si–O nearest across (its joined cell's furthest atom, of Ru, moved 0.98 Å)"], "bonding": "shortest distance across 1.75 Å (Si–O, the film's atom first); contacts within 1.17 times their covalent radii and 0.7 Å of both atoms' shortest: Si–O 1.1 per nm² at 1.75 Å, Ru–O 5.4 per nm² at 2.17–2.31 Å, Ru–Al 6.5 per nm² at 2.44–2.93 Å, Si–Al 1.1 per nm² at 2.64 Å", "structure": {"cell_A": [[5.183, 0.0, 0.0], [0.0, 17.733, 0.0], [0.0, 0.0, 46.08]], "symbols": "Ba Ba O O Al Al O O O O O Al Al O Ba Ba O O Al Al O O O O O Al Al O Ba Ba O O Al Al O O O O O Al Al O Ba Ba O O Al Al O O O O O Al Al O Ba Ba O O Al Al O O O O O Al Al O Ba Ba O O Al Al O O O O O Al Al O Ba Ba O O Al Al O O O O O Al Al O Ba Ba O O Al Al O O O O O Al Al O Ba Ba O O Al Al O O O O O Al Al O Ba Ba O O Al Al O O O O O Al Al O Ru Ru Ru Ru Ru Ru Ru Ru Si Si Si Si Si Si Ru Ru Ru Ru Ru Ru Ru Ru Si Si Si Si Si Si Ru Ru Ru Ru Ru Ru Ru Ru Si Si Si Si Si Si Ru Ru Ru Ru Ru Ru Ru Ru Si Si Si Si Si Si Ru Ru Ru Ru Ru Ru Ru Ru Si Si Si Si Si Si Ru Ru Ru Ru Ru Ru Ru Ru Si Si Si Si Si Si", "substrate_atoms": 140, "positions_from_the_learned_potential_A": [[2.59, 6.66, 6.87], [2.59, 2.22, 6.75], [4.15, 0.15, 6.64], [1.03, 4.29, 6.63], [5.05, 8.43, 7.99], [0.14, 4.87, 7.99], [5.18, 6.65, 7.9], [3.63, 4.39, 8.18], [1.55, 0.04, 8.19], [4.17, 17.58, 9.5], [1.01, 4.58, 9.5], [2.65, 3.97, 9.58], [2.54, 0.46, 9.58], [2.59, 2.22, 9.56], [5.18, 6.65, 11.04], [0.0, 2.22, 11.08], [1.78, 0.03, 11.1], [3.4, 4.4, 11.1], [2.59, 8.39, 12.57], [2.59, 4.91, 12.57], [2.59, 6.65, 12.57], [0.91, 4.43, 12.65], [4.27, 0.0, 12.65], [1.68, 0.0, 13.98], [3.5, 4.43, 13.98], [0.0, 3.96, 14.06], [0.0, 0.48, 14.06], [0.0, 2.22, 14.06], [2.59, 6.65, 15.56], [2.59, 2.22, 15.56], [4.41, 0.0, 15.56], [0.77, 4.43, 15.56], [5.18, 8.39, 17.06], [5.18, 4.91, 17.06], [5.18, 6.65, 17.06], [3.5, 4.43, 17.14], [1.68, 0.0, 17.14], [4.27, 0.0, 18.47], [0.91, 4.43, 18.47], [2.59, 3.96, 18.55], [2.59, 0.48, 18.55], [2.59, 2.22, 18.55], [5.18, 6.65, 20.05], [5.18, 2.22, 20.05], [1.82, 0.0, 20.05], [3.36, 4.43, 20.05], [2.59, 8.39, 21.54], [2.59, 4.91, 21.54], [2.59, 6.65, 21.54], [0.91, 4.43, 21.63], [4.27, 0.0, 21.63], [1.68, 17.72, 22.97], [3.53, 4.43, 22.94], [0.02, 3.91, 23.03], [5.18, 0.44, 23.05], [5.15, 2.17, 22.93], [2.72, 6.71, 24.39], [2.64, 2.22, 24.4], [4.43, 17.71, 24.57], [0.78, 4.13, 24.59], [0.1, 8.26, 25.85], [0.08, 5.08, 25.88], [0.19, 6.66, 25.2], [3.57, 4.82, 26.13], [1.64, 0.18, 26.09], [4.2, 0.05, 27.47], [1.02, 4.91, 27.34], [2.62, 4.2, 27.4], [2.52, 0.75, 27.46], [2.84, 2.47, 27.28], [2.59, 15.52, 6.87], [2.59, 11.08, 6.75], [4.15, 9.01, 6.64], [1.03, 13.15, 6.63], [5.05, 17.29, 7.99], [0.14, 13.74, 7.99], [5.18, 15.52, 7.9], [3.63, 13.26, 8.18], [1.55, 8.9, 8.19], [4.17, 8.72, 9.5], [1.01, 13.44, 9.5], [2.65, 12.84, 9.58], [2.54, 9.33, 9.58], [2.59, 11.08, 9.56], [5.18, 15.52, 11.04], [0.0, 11.09, 11.08], [1.78, 8.9, 11.1], [3.4, 13.27, 11.1], [2.59, 17.26, 12.57], [2.59, 13.78, 12.57], [2.59, 15.52, 12.57], [0.91, 13.3, 12.65], [4.27, 8.87, 12.65], [1.68, 8.87, 13.98], [3.5, 13.3, 13.98], [0.0, 12.82, 14.06], [0.0, 9.34, 14.06], [0.0, 11.08, 14.06], [2.59, 15.52, 15.56], [2.59, 11.08, 15.56], [4.41, 8.87, 15.56], [0.77, 13.3, 15.56], [5.18, 17.26, 17.06], [5.18, 13.78, 17.06], [5.18, 15.52, 17.06], [3.5, 13.3, 17.14], [1.68, 8.87, 17.14], [4.27, 8.87, 18.47], [0.91, 13.3, 18.47], [2.59, 12.82, 18.55], [2.59, 9.34, 18.55], [2.59, 11.08, 18.55], [5.18, 15.52, 20.05], [5.18, 11.08, 20.05], [1.82, 8.87, 20.05], [3.36, 13.3, 20.05], [2.59, 17.26, 21.54], [2.59, 13.78, 21.54], [2.59, 15.52, 21.54], [0.91, 13.3, 21.63], [4.27, 8.87, 21.63], [1.68, 8.91, 22.94], [3.49, 13.33, 22.98], [5.18, 12.86, 23.05], [5.18, 9.4, 23.02], [5.17, 11.13, 22.93], [2.59, 15.5, 24.56], [2.58, 11.12, 24.45], [4.42, 9.09, 24.58], [0.72, 13.29, 24.58], [0.04, 17.24, 26.07], [0.0, 13.78, 26.12], [0.14, 15.51, 26.04], [3.48, 13.38, 26.16], [1.73, 8.78, 26.08], [4.27, 8.25, 27.27], [0.91, 12.99, 27.41], [2.63, 12.64, 27.48], [2.81, 9.19, 27.33], [2.97, 10.92, 27.29], [0.1, 1.57, 39.3], [2.69, 6.7, 39.3], [0.92, 9.19, 39.35], [3.51, 16.82, 39.35], [1.75, 14.35, 39.37], [4.34, 11.66, 39.37], [1.83, 3.87, 39.21], [4.43, 4.41, 39.21], [0.16, 6.74, 39.45], [2.75, 1.54, 39.45], [0.89, 16.79, 39.4], [3.48, 9.23, 39.4], [1.75, 11.75, 39.28], [4.34, 14.26, 39.27], [0.02, 15.53, 37.39], [2.6, 10.48, 37.39], [4.31, 8.05, 37.41], [1.72, 0.23, 37.4], [3.42, 2.62, 37.41], [0.82, 5.65, 37.41], [3.4, 13.24, 37.32], [0.8, 12.77, 37.32], [5.15, 10.42, 37.49], [2.57, 15.59, 37.49], [4.38, 0.31, 37.46], [1.78, 7.96, 37.47], [3.22, 5.25, 37.37], [0.64, 3.01, 37.37], [0.07, 1.59, 35.44], [2.66, 6.69, 35.44], [0.94, 9.09, 35.46], [3.54, 16.92, 35.46], [1.82, 14.56, 35.44], [4.41, 11.45, 35.44], [1.81, 3.89, 35.43], [4.4, 4.39, 35.43], [0.03, 6.75, 35.43], [2.63, 1.53, 35.43], [0.85, 16.84, 35.43], [3.43, 9.17, 35.43], [2.03, 11.96, 35.41], [4.63, 14.05, 35.41], [5.17, 15.57, 33.51], [2.56, 10.45, 33.45], [4.3, 8.07, 33.45], [1.72, 0.23, 33.45], [3.41, 2.63, 33.49], [0.83, 5.7, 33.43], [3.42, 13.26, 33.48], [0.83, 12.75, 33.48], [0.02, 10.38, 33.48], [2.64, 15.64, 33.46], [4.36, 0.29, 33.49], [1.81, 7.97, 33.48], [3.21, 5.17, 33.47], [0.65, 3.08, 33.48], [0.0, 1.61, 31.6], [2.68, 6.7, 31.46], [0.93, 9.08, 31.47], [3.54, 16.89, 31.5], [1.82, 14.49, 31.52], [4.43, 11.5, 31.51], [1.85, 3.87, 31.52], [4.46, 4.36, 31.53], [0.1, 6.7, 31.33], [2.71, 1.57, 31.47], [0.8, 16.74, 31.53], [3.47, 9.17, 31.4], [1.98, 11.87, 31.48], [4.65, 14.14, 31.61], [5.17, 15.5, 29.63], [2.58, 10.44, 29.51], [4.34, 8.0, 29.42], [1.7, 0.31, 29.7], [3.47, 2.64, 29.44], [0.97, 5.47, 29.41], [3.41, 13.31, 29.75], [0.78, 12.76, 29.57], [0.02, 10.39, 29.57], [2.5, 15.64, 29.52], [4.51, 0.25, 29.22], [1.74, 7.88, 29.54], [3.5, 5.33, 29.64], [0.77, 2.75, 29.67]], "relaxed_positions_A": [[2.59, 6.66, 6.87], [2.59, 2.22, 6.75], [4.15, 0.15, 6.64], [1.03, 4.29, 6.63], [5.05, 8.43, 7.99], [0.14, 4.87, 7.99], [5.18, 6.65, 7.9], [3.63, 4.39, 8.18], [1.55, 0.04, 8.19], [4.17, 17.58, 9.5], [1.01, 4.58, 9.5], [2.65, 3.97, 9.58], [2.54, 0.46, 9.58], [2.59, 2.22, 9.56], [5.18, 6.65, 11.04], [0.0, 2.22, 11.08], [1.78, 0.03, 11.1], [3.4, 4.4, 11.1], [2.59, 8.39, 12.57], [2.59, 4.91, 12.57], [2.59, 6.65, 12.57], [0.91, 4.43, 12.65], [4.27, 0.0, 12.65], [1.68, 0.0, 13.98], [3.5, 4.43, 13.98], [0.0, 3.96, 14.06], [0.0, 0.48, 14.06], [0.0, 2.22, 14.06], [2.59, 6.65, 15.56], [2.59, 2.22, 15.56], [4.41, 0.0, 15.56], [0.77, 4.43, 15.56], [5.18, 8.39, 17.06], [5.18, 4.91, 17.06], [5.18, 6.65, 17.06], [3.5, 4.43, 17.14], [1.68, 0.0, 17.14], [4.27, 0.0, 18.47], [0.91, 4.43, 18.47], [2.59, 3.96, 18.55], [2.59, 0.48, 18.55], [2.59, 2.22, 18.55], [5.18, 6.65, 20.05], [5.18, 2.22, 20.05], [1.82, 0.0, 20.05], [3.36, 4.43, 20.05], [2.59, 8.39, 21.54], [2.59, 4.91, 21.54], [2.59, 6.65, 21.54], [0.91, 4.43, 21.63], [4.27, 0.0, 21.63], [1.68, 17.72, 22.97], [3.53, 4.44, 22.95], [0.02, 3.91, 23.04], [5.18, 0.45, 23.04], [5.15, 2.18, 22.94], [2.72, 6.71, 24.41], [2.64, 2.22, 24.41], [4.4, 17.7, 24.55], [0.8, 4.15, 24.59], [0.08, 8.28, 25.87], [0.09, 5.07, 25.9], [0.21, 6.67, 25.26], [3.58, 4.8, 26.12], [1.62, 0.2, 26.05], [4.17, 0.04, 27.41], [1.04, 4.84, 27.36], [2.64, 4.18, 27.41], [2.47, 0.74, 27.44], [2.86, 2.45, 27.28], [2.59, 15.52, 6.87], [2.59, 11.08, 6.75], [4.15, 9.01, 6.64], [1.03, 13.15, 6.63], [5.05, 17.29, 7.99], [0.14, 13.74, 7.99], [5.18, 15.52, 7.9], [3.63, 13.26, 8.18], [1.55, 8.9, 8.19], [4.17, 8.72, 9.5], [1.01, 13.44, 9.5], [2.65, 12.84, 9.58], [2.54, 9.33, 9.58], [2.59, 11.08, 9.56], [5.18, 15.52, 11.04], [0.0, 11.09, 11.08], [1.78, 8.9, 11.1], [3.4, 13.27, 11.1], [2.59, 17.26, 12.57], [2.59, 13.78, 12.57], [2.59, 15.52, 12.57], [0.91, 13.3, 12.65], [4.27, 8.87, 12.65], [1.68, 8.87, 13.98], [3.5, 13.3, 13.98], [0.0, 12.82, 14.06], [0.0, 9.34, 14.06], [0.0, 11.08, 14.06], [2.59, 15.52, 15.56], [2.59, 11.08, 15.56], [4.41, 8.87, 15.56], [0.77, 13.3, 15.56], [5.18, 17.26, 17.06], [5.18, 13.78, 17.06], [5.18, 15.52, 17.06], [3.5, 13.3, 17.14], [1.68, 8.87, 17.14], [4.27, 8.87, 18.47], [0.91, 13.3, 18.47], [2.59, 12.82, 18.55], [2.59, 9.34, 18.55], [2.59, 11.08, 18.55], [5.18, 15.52, 20.05], [5.18, 11.08, 20.05], [1.82, 8.87, 20.05], [3.36, 13.3, 20.05], [2.59, 17.26, 21.54], [2.59, 13.78, 21.54], [2.59, 15.52, 21.54], [0.91, 13.3, 21.63], [4.27, 8.87, 21.63], [1.67, 8.9, 22.95], [3.49, 13.33, 22.98], [5.18, 12.85, 23.05], [5.18, 9.39, 23.03], [5.17, 11.12, 22.94], [2.59, 15.5, 24.55], [2.57, 11.13, 24.47], [4.4, 9.08, 24.58], [0.73, 13.29, 24.57], [0.03, 17.24, 26.03], [0.01, 13.78, 26.11], [0.15, 15.51, 26.03], [3.48, 13.37, 26.15], [1.69, 8.86, 26.09], [4.24, 8.29, 27.29], [0.91, 13.0, 27.41], [2.64, 12.67, 27.5], [2.77, 9.22, 27.36], [2.96, 10.95, 27.37], [0.11, 1.57, 39.34], [2.7, 6.7, 39.34], [0.93, 9.19, 39.39], [3.52, 16.82, 39.38], [1.76, 14.35, 39.4], [4.35, 11.66, 39.4], [1.85, 3.86, 39.25], [4.44, 4.41, 39.24], [0.17, 6.74, 39.49], [2.76, 1.54, 39.49], [0.91, 16.79, 39.43], [3.49, 9.22, 39.44], [1.76, 11.75, 39.31], [4.35, 14.26, 39.31], [0.03, 15.53, 37.43], [2.61, 10.48, 37.43], [4.32, 8.05, 37.44], [1.73, 0.23, 37.44], [3.43, 2.62, 37.45], [0.83, 5.65, 37.45], [3.41, 13.24, 37.36], [0.81, 12.76, 37.36], [5.17, 10.42, 37.53], [2.58, 15.59, 37.52], [4.39, 0.31, 37.5], [1.8, 7.96, 37.5], [3.23, 5.25, 37.41], [0.66, 3.01, 37.41], [0.08, 1.59, 35.48], [2.67, 6.68, 35.48], [0.96, 9.09, 35.5], [3.55, 16.92, 35.5], [1.84, 14.56, 35.48], [4.43, 11.45, 35.48], [1.82, 3.89, 35.47], [4.42, 4.39, 35.47], [0.04, 6.75, 35.47], [2.64, 1.52, 35.47], [0.86, 16.84, 35.47], [3.45, 9.16, 35.47], [2.04, 11.96, 35.45], [4.64, 14.05, 35.45], [5.18, 15.53, 33.55], [2.58, 10.48, 33.48], [4.34, 8.08, 33.49], [1.74, 0.18, 33.52], [3.4, 2.61, 33.52], [0.86, 5.71, 33.46], [3.45, 13.25, 33.5], [0.86, 12.74, 33.52], [0.07, 10.38, 33.52], [2.67, 15.63, 33.49], [4.39, 0.28, 33.55], [1.86, 7.99, 33.52], [3.21, 5.11, 33.5], [0.64, 3.15, 33.52], [0.07, 1.63, 31.72], [2.71, 6.72, 31.5], [0.95, 9.06, 31.52], [3.54, 16.92, 31.56], [1.82, 14.55, 31.56], [4.45, 11.45, 31.56], [1.87, 3.86, 31.48], [4.48, 4.35, 31.57], [0.08, 6.71, 31.38], [2.73, 1.54, 31.5], [0.77, 16.8, 31.57], [3.46, 9.16, 31.45], [2.02, 11.99, 31.51], [4.71, 14.07, 31.63], [5.17, 15.51, 29.68], [2.58, 10.47, 29.57], [4.36, 8.05, 29.44], [1.7, 0.29, 29.71], [3.55, 2.55, 29.48], [0.93, 5.5, 29.46], [3.39, 13.3, 29.81], [0.75, 12.8, 29.59], [0.05, 10.41, 29.62], [2.56, 15.63, 29.54], [4.48, 0.14, 29.13], [1.73, 7.85, 29.57], [3.45, 5.24, 29.68], [0.75, 2.64, 29.7]], "largest_force_eV_per_A": 0.071}, "run_times": ["structure search with the learned potential PET-MAD and D3 (224 atoms): 930 s on 16 vCPUs (AMD EPYC).", "r²SCAN+rVV10 potentials and edges of a bulk crystal in our DFT code (14 atoms): 6 s on 16 vCPUs (AMD EPYC).", "HSE06 band edges of a bulk crystal in our DFT code (14 atoms): 11 s on 16 vCPUs (AMD EPYC).", "r²SCAN+rVV10 relaxation of a slab in our DFT code, 5 runs (84 to 224 atoms): 146 to 3,198 s each on 16 vCPUs (AMD EPYC, Intel Xeon).", "r²SCAN+rVV10 single point of a slab in our DFT code, 5 runs (84 to 224 atoms): 101 to 1,151 s each on 16 vCPUs (Intel Xeon)."]}